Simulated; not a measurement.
{"property": "energy of slip along a plane", "host": "TiGe2", "host_structure": "C54", "slip": "slip by 1/2[1 -1 0] on (0 0 1)", "series": ["The slip by 1/2[1 -1 0] on (0 0 1) in C54 crystals", "Slip in C54 TiGe2"], "definition": "It's the generalised stacking-fault energy: the excess over the perfect crystal, for each unit of area, as the crystal above a plane slips on that below. Its highest value is the unstable fault energy, and isn't a dislocation's Peierls barrier. On the straight path the atoms and the cell relax only along the normal. Its second half mirrors its first. On the free path they also relax sideways, at right angles to the vector. No atom relaxes along the vector, and the plane keeps its smallest cell, so a lower route may exist. This slip was chosen for its wide gap and short vector, and needn't be one that the crystal uses. Where the plane has unlike gaps between its layers of atoms, the curve is for one of them, which the structure shows.", "method": "r²SCAN, with plane waves and PAW, in a leaning periodic cell of 30 atoms with no vacuum, and one slip plane in its 22 Å. The learned potential PET-MAD mapped 187 shifts, up to 1.8 Å to either side of the straight path. Its lowest route gave the free path's starts. The plane waves faded out smoothly about a cutoff of 360 eV, with Gaussian smearing of 0.2 eV, and energies are taken to zero width. It was relaxed on 7×7×2 k-points, and its energy is on 11×11×2. The DFT code's search for lower electronic states ran on each final structure, and included magnetic ones. PBEsol, RPBE and LDA repeated the highest points as single points on r²SCAN's structures, at 330, 330 and 330 eV. The structures were scaled by 0.994 for PBEsol, 1.016 for RPBE and 0.985 for LDA, which brings the pure host to that functional's own volume. There is no spin–orbit coupling, and no vibration or temperature. Neighbours are listed out to 3.20 Å, or to 1.22 times the nearest one's distance if that is more.", "known_errors": "The energy of slip hasn't been checked against measurements. Cells half as long again moved six curves' tops by 0.3% on average. A search on a wider grid, with about four times the points, found no lower unbroken path for any of 20 curves drawn at random.", "geometry_r2SCAN": {"vector_in_the_printed_cells_ang": [-4.992, 0.0, 0.0], "its_length_ang": 4.992, "gap_between_the_atomic_planes_ang": 2.187}, "straight_path": {"highest_energy_mJ_per_m2": {"r2SCAN": 1189, "PBEsol": 1210, "RPBE": 1023, "LDA": 1266}, "agreement": "The methods agree on the sign. They span 243, or 21% of their mean size.", "its_share_of_the_vector": 0.25, "steepest_slope_r2SCAN_GPa": 14.77, "curve_r2SCAN": {"share_of_the_vector": [0.062, 0.125, 0.188, 0.25, 0.312, 0.375, 0.438, 0.5], "energy_mJ_per_m2": [206, 644, 1030, 1189, 1074, 754, 389, 220], "restoring_stress_GPa": [11.89, 14.31, 9.17, 0.56, -7.52, -12.04, -9.89, 0.0], "expansion_along_the_normal_ang": [0.04, 0.13, 0.22, 0.27, 0.26, 0.21, 0.14, 0.1], "shortest_distance_across_the_plane_ang": ["Ge–Ge 2.51", "Ge–Ge 2.47", "Ge–Ge 2.48", "Ge–Ge 2.49", "Ge–Ge 2.49", "Ge–Ge 2.49", "Ge–Ge 2.52", "Ge–Ge 2.63"]}, "at_the_highest_point_r2SCAN": {"on_the_coarser_mesh_mJ_per_m2": 1183, "nearest_inequivalent_atoms": [{"element": "Ge", "height_ang": -1.26, "neighbours_ang": "1 Ti at 2.568, 1 Ti at 2.585, 1 Ge at 2.594, 1 Ti at 2.862, 2 Ge at 2.887, 1 Ge at 2.899, 2 Ti at 2.905", "bader_charge_e": -0.77}, {"element": "Ge", "height_ang": 1.19, "neighbours_ang": "1 Ge at 2.491, 1 Ti at 2.639, 1 Ge at 2.653, 1 Ti at 2.862, 2 Ge at 2.887, 1 Ge at 2.899, 2 Ti at 2.904", "bader_charge_e": -0.51}, {"element": "Ti", "height_ang": 1.2, "neighbours_ang": "1 Ge at 2.568, 1 Ge at 2.628, 1 Ge at 2.635, 2 Ge at 2.862, 4 Ge at 2.904", "bader_charge_e": 1.26}, {"element": "Ge", "height_ang": 1.25, "neighbours_ang": "1 Ti at 2.568, 1 Ti at 2.585, 1 Ge at 2.594, 1 Ti at 2.862, 2 Ge at 2.887, 1 Ge at 2.899, 2 Ti at 2.905", "bader_charge_e": -0.77}, {"element": "Ti", "height_ang": 3.4, "neighbours_ang": "1 Ge at 2.585, 2 Ge at 2.635, 1 Ge at 2.639, 2 Ge at 2.862, 4 Ge at 2.904", "bader_charge_e": 1.26}, {"element": "Ge", "height_ang": 3.4, "neighbours_ang": "1 Ge at 2.594, 1 Ti at 2.628, 1 Ti at 2.636, 1 Ge at 2.646, 1 Ti at 2.862, 2 Ge at 2.886, 1 Ge at 2.898, 2 Ti at 2.904", "bader_charge_e": -0.64}], "cell_ang": [[4.992, 0.0, 0.0], [2.454, 4.347, 0.0], [0.021, -2.173, 22.144]], "atoms_ang": ["Ti 6.219 2.173 0.994", "Ge 3.698 3.616 0.995", "Ge 3.747 0.731 0.997", "Ti 3.723 2.173 3.180", "Ge 1.251 0.731 3.181", "Ge 6.194 3.616 3.179", "Ti 2.496 0.000 5.384", "Ge 4.967 1.443 5.386", "Ge 2.478 2.904 5.379", "Ti 4.992 0.000 7.583", "Ge 4.974 2.904 7.529", "Ge 2.471 1.443 7.594", "Ti 4.971 2.173 9.991", "Ge 4.988 -0.731 10.045", "Ge 2.499 0.731 9.981", "Ti 2.475 2.173 12.190", "Ge 4.995 0.731 12.188", "Ge 2.492 -0.731 12.195", "Ti 1.248 0.000 14.394", "Ge 3.719 1.443 14.393", "Ge 6.222 2.904 14.395", "Ti 3.744 0.000 16.580", "Ge 1.272 -1.443 16.579", "Ge 6.215 1.443 16.577", "Ti 4.971 2.173 18.766", "Ge 4.988 -0.731 18.765", "Ge 2.499 0.731 18.766", "Ti 2.475 2.173 20.951", "Ge 4.995 0.731 20.953", "Ge 2.492 -0.731 20.952"]}}, "free_path": {"highest_energy_mJ_per_m2": {"r2SCAN": 1140, "PBEsol": 1147, "RPBE": 973, "LDA": 1206}, "agreement": "The methods agree on the sign. They span 233, or 21% of their mean size.", "its_share_of_the_vector": 0.75, "curve_r2SCAN": {"share_of_the_vector": [0.062, 0.125, 0.188, 0.25, 0.312, 0.375, 0.438, 0.5, 0.562, 0.625, 0.688, 0.75, 0.812, 0.875, 0.938], "energy_mJ_per_m2": [177, 597, 987, 1140, 1022, 697, 350, 202, 350, 697, 1022, 1140, 987, 597, 177], "restoring_stress_GPa": [10.69, 14.38, 9.1, 0.42, -7.71, -12.01, -8.9, -0.01, 8.91, 12.01, 7.71, -0.43, -9.1, -14.38, -10.7], "expansion_along_the_normal_ang": [0.02, 0.1, 0.19, 0.25, 0.24, 0.18, 0.13, 0.11, 0.13, 0.18, 0.24, 0.25, 0.19, 0.1, 0.02], "move_to_the_side_ang": [0.13, 0.18, 0.16, 0.14, 0.17, 0.19, 0.14, 0.0, -0.14, -0.2, -0.17, -0.14, -0.16, -0.18, -0.13], "shortest_distance_across_the_plane_ang": ["Ge–Ge 2.54", "Ge–Ge 2.51", "Ge–Ge 2.52", "Ge–Ge 2.53", "Ge–Ge 2.53", "Ge–Ge 2.53", "Ge–Ge 2.56", "Ge–Ge 2.65", "Ge–Ge 2.56", "Ge–Ge 2.53", "Ge–Ge 2.53", "Ge–Ge 2.53", "Ge–Ge 2.52", "Ge–Ge 2.51", "Ge–Ge 2.54"]}, "at_the_highest_point_r2SCAN": {"on_the_coarser_mesh_mJ_per_m2": 1134, "nearest_inequivalent_atoms": [{"element": "Ti", "height_ang": -3.35, "neighbours_ang": "1 Ge at 2.583, 1 Ge at 2.638, 1 Ge at 2.648, 1 Ge at 2.688, 1 Ge at 2.853, 1 Ge at 2.861, 1 Ge at 2.895, 2 Ge at 2.904, 1 Ge at 2.922", "bader_charge_e": 1.26}, {"element": "Ge", "height_ang": -1.22, "neighbours_ang": "1 Ge at 2.577, 2 Ti at 2.582, 1 Ge at 2.839, 1 Ge at 2.851, 1 Ti at 2.859, 1 Ti at 2.902, 1 Ti at 2.910, 1 Ge at 2.986, 1 Ge at 3.107", "bader_charge_e": -0.76}, {"element": "Ti", "height_ang": -1.16, "neighbours_ang": "1 Ge at 2.581, 1 Ge at 2.625, 1 Ge at 2.646, 1 Ge at 2.800, 1 Ge at 2.859, 1 Ge at 2.902, 1 Ge at 2.910, 1 Ge at 2.916, 1 Ge at 2.957, 1 Ti at 3.159", "bader_charge_e": 1.25}, {"element": "Ge", "height_ang": -1.13, "neighbours_ang": "1 Ge at 2.528, 1 Ge at 2.660, 1 Ti at 2.688, 1 Ti at 2.800, 1 Ge at 2.839, 1 Ge at 2.851, 1 Ti at 2.916, 1 Ti at 2.957, 1 Ge at 2.986, 1 Ge at 3.108", "bader_charge_e": -0.51}, {"element": "Ge", "height_ang": 1.19, "neighbours_ang": "1 Ge at 2.528, 1 Ge at 2.660, 1 Ti at 2.688, 1 Ti at 2.800, 1 Ge at 2.839, 1 Ge at 2.851, 1 Ti at 2.916, 1 Ti at 2.958, 1 Ge at 2.986, 1 Ge at 3.107", "bader_charge_e": -0.51}, {"element": "Ge", "height_ang": 1.28, "neighbours_ang": "1 Ge at 2.577, 2 Ti at 2.582, 1 Ge at 2.839, 1 Ge at 2.851, 1 Ti at 2.859, 1 Ti at 2.902, 1 Ti at 2.910, 1 Ge at 2.986, 1 Ge at 3.108", "bader_charge_e": -0.76}], "cell_ang": [[4.992, 0.0, 0.0], [2.454, 4.347, 0.0], [-0.021, 2.316, 22.118]], "atoms_ang": ["Ti 1.227 2.299 0.951", "Ge 3.698 3.740 0.948", "Ge 3.747 0.854 0.947", "Ti 3.723 2.297 3.130", "Ge 1.251 0.845 3.132", "Ge 6.194 3.749 3.138", "Ti 4.950 4.462 5.352", "Ge 4.967 1.540 5.313", "Ge 2.478 3.020 5.339", "Ti 2.454 4.493 7.537", "Ge 4.974 2.946 7.571", "Ge 2.471 1.583 7.478", "Ti 2.475 2.418 9.920", "Ge 4.946 3.965 9.885", "Ge 2.457 5.328 9.979", "Ti 4.971 2.448 12.104", "Ge 4.953 5.370 12.144", "Ge 2.450 3.890 12.117", "Ti 6.198 4.614 14.326", "Ge 1.223 1.718 14.324", "Ge 3.726 3.162 14.318", "Ti 3.702 4.611 16.505", "Ge 1.231 3.170 16.508", "Ge 6.173 6.056 16.509", "Ti 2.475 2.441 18.694", "Ge 4.946 3.884 18.694", "Ge 2.457 5.342 18.692", "Ti 4.971 2.438 20.879", "Ge 4.953 5.343 20.879", "Ge 2.450 3.884 20.881"]}}, "perfect_crystal_r2SCAN": {"space_group": "Fddd (70)", "unstrained_cell_to_which_the_indices_refer": {"a_ang": 8.622, "b_ang": 5.033, "c_ang": 8.748, "alpha": 90.0, "beta": 90.0, "gamma": 90.0}, "bulk_modulus_at_fixed_shape_and_sites_GPa": 125, "atoms": [{"element": "Ti", "neighbours_ang": "4 Ge at 2.620, 2 Ge at 2.862, 4 Ge at 2.904", "bader_charge_e": 1.26}, {"element": "Ge", "neighbours_ang": "2 Ti at 2.620, 2 Ge at 2.630, 1 Ti at 2.862, 2 Ge at 2.886, 1 Ge at 2.898, 2 Ti at 2.904", "bader_charge_e": -0.63}]}, "run_times": ["r²SCAN relaxation of the perfect crystal, in the DFT code (6 atoms): 75 s on 8 vCPUs (AMD EPYC).", "a search of paths of slip on the learned potential PET-MAD (18 atoms): 34 s on 16 vCPUs (AMD EPYC).", "r²SCAN single points of the perfect crystal, in the DFT code (30 atoms): 220 s on 8 vCPUs (AMD EPYC).", "r²SCAN relaxations and single points along a slip, in the DFT code, 24 runs (30 atoms): 126 to 253 s each on 16 vCPUs (AMD EPYC).", "PBEsol search for the perfect crystal's volume, in the DFT code (6 atoms): 48 s on 8 vCPUs (AMD EPYC 9755).", "PBEsol single points on r²SCAN's structures, in the DFT code (30 atoms): 272 s on 16 vCPUs (Intel Xeon 6975P-C).", "RPBE search for the perfect crystal's volume, in the DFT code (6 atoms): 52 s on 8 vCPUs (Intel Xeon).", "RPBE single points on r²SCAN's structures, in the DFT code (30 atoms): 407 s on 16 vCPUs (AMD EPYC 9755).", "LDA search for the perfect crystal's volume, in the DFT code (6 atoms): 84 s on 8 vCPUs (Intel Xeon).", "LDA single points on r²SCAN's structures, in the DFT code (30 atoms): 397 s on 16 vCPUs (Intel Xeon Platinum 8375C)."]}